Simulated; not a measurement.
{"step": "cyclo[CH(SiI3)CHCHCHCH]* → cyclo[CH(SiI2)CHCHCHCH]* + I*", "face": "IrSi(011)", "method": "r²SCAN+rVV10 single points in two plane-wave PAW programs, our DFT code and VASP 6.6.1 (at 600 eV, mostly on its GW or hard potentials, with real-space projectors and from a rough start in RPBE), on a saddle and the minima on its two sides, as rev-vdW-DF2 made them from a learned potential's path. They share the slab of 96 atoms, the k-mesh and the smearing. Both values are without spin, so that they can be compared. rev-vdW-DF2 found no moment at the saddle, though r²SCAN may have a lower, magnetic state. The minima needn't be the lowest states of the reactants and products, and a star marks what is adsorbed. This tests the programs, and says nothing of the functional's own error.", "bonded": {"before": "C to 1 Si (×2)", "top": "I to 1 Si (×2); C to 1 Si (×2)", "after": "I to 1 Si (×2); C to 1 Si (×2)"}, "top_above_the_minimum_before_it_eV": {"our DFT code": 0.84, "VASP": 0.848, "difference": "0.008 eV, 0.9% of their mean size"}, "top_above_the_minimum_after_it_eV": {"our DFT code": 0.223, "VASP": 0.237, "difference": "0.014 eV, 6.1% of their mean size"}, "run_times": ["r²SCAN+rVV10 single point on a slab in our DFT code, with a search for lower electronic states, 3 runs (110 atoms): 165 to 201 s each on 16 vCPUs (AMD EPYC)."]}